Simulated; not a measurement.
{"formula": "BaAt2", "space_group": "P-62m", "property": "orbital make-up of the electronic states", "method": {"name": "r²SCAN+rVV10, with Löwdin's projections of the states", "program": "our DFT code", "known_error": "In our tests on 61 crystals, our DFT code and VASP agreed within 0.05 eV on a centre and 1 point on a share nine times in ten, but another choice of orbitals often changes a share by 10 to 60% of itself, and typically moves a centre by 0.1 eV, or by 0.3 for an early metal's d and 0.7 for a metal's p."}, "notes": ["Our DFT code projects the states on free atoms' orbitals, made orthogonal by Löwdin's method, and our own script averages over energy, so counts and shares are approximate.", "A shell's centre is the mean energy of the middle 80% of its filled states, over all its element's atoms, and its marks are the means around their 10% and 90% points. Its count includes its share of the bonds, so a formally empty shell has one too.", "Energies are from the valence-band top, and states are counted down to −17 eV. A shell may have gaps between its marks, so its centre is a mean and needn't be a level. Weight in a distant band can pull a mark far out, and the centre too.", "The shares of the highest filled and the lowest empty state are means over any states that are degenerate with them. Those within 0.3 eV can differ, since a flatter band nearby can outweigh that state.", "The rest of the states lies in shells that aren't named, such as most elements' outer s, or in no orbital, as between the atoms. Most metals' empty p shells aren't projected on, so their neighbours' counts and shares take in part of that weight.", "The empty d shell of Ba is projected on for the shares, and not for the counts.", "The d shell of Ba is wide enough to take in part of the neighbours' states, so its weight in the filled states can be too high.", "These states are calculated without spin–orbit coupling, which would split At 6p and Ba 5p.", "The remaining notes are on the crystal's structure and ground state.", "Nearly all the compounds of At from which the hull is built are copies of like elements' compounds, so a missing competing phase is likelier than usual.", "Spin–orbit coupling, left out unless a result names it, is strong in At. In our r²SCAN tests it raised four astatides' formation energies by 0.2 eV per At atom, lowered KAtF₄'s by as much, and narrowed the astatides' gaps by up to 0.9 eV.", "The gap in r²SCAN+rVV10 is typically 20 to 30% too narrow, by our tests.", "With spin–orbit coupling a gap in r²SCAN+rVV10 is usually too narrow, so it needn't be nearer the real one than the gap without."], "values": {"filled_shells": {"Ba 5p": {"electrons_per_atom": 6.0, "centre_eV": -12.69, "lower_mark_eV": -13.2, "upper_mark_eV": -12.3}, "At 6p": {"electrons_per_atom": 5.7, "centre_eV": -1.36, "lower_mark_eV": -2.5, "upper_mark_eV": -0.3}}, "shares_within_0.3_eV_of_the_valence_band_top_percent": {"At 6p": 94, "Ba 5d": 4, "the rest": 2}, "shares_within_0.3_eV_of_the_conduction_band_bottom_percent": {"Ba 5d": 78, "At 6p": 3, "the rest": 20}, "shares_of_the_highest_filled_state_percent": {"At 6p": 99, "the rest": 1}, "shares_of_the_lowest_empty_state_percent": {"Ba 5d": 73, "At 6p": 1, "the rest": 27}}, "structure": {"cell": {"a": 9.411, "c": 5.252}, "sites": [["Ba", "1a", 0, 0, 0], ["Ba", "2d", "1/3", "2/3", 0.5], ["At", "3f", 0.4063, 0, 0], ["At", "3g", 0.7427, 0, 0.5]], "relaxed_in": "r²SCAN+rVV10", "starting_structure": "a guess, made by putting other elements into another crystal's structure, with its cell estimated from like compounds, by learned potentials and a fit to DFT's volumes"}, "ground_state": {"method": "r²SCAN+rVV10", "program": "our DFT code", "energy_above_hull_meV_per_atom": 0, "magnetic_order": "none"}, "notes_on_the_results": {"notes": ["The highest energy at which Ba 5p holds most of the states is −12.16 eV, and the next band begins 9.30 eV above that."]}, "run_times": {"this_property": ["Our DFT code, r²SCAN+rVV10 single point with density of states, 2 runs (9 atoms, 45 k-points, 539-point k-mesh for the density of states): 38 to 82 s each on 16 vCPUs (Intel Xeon).", "Of these, the runs added for the analysis of the shells (methods run: r²SCAN+rVV10) used 10 vCPU-minutes.", "Of these, the runs added for the analysis of the band edges (methods run: r²SCAN+rVV10) used 22 vCPU-minutes.", "A calculation may also rest on runs that weren't added for it."]}}